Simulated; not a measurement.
{"series": "On InF₃(01-12), one In atom takes 2 of a neutral base", "what_changes": "the ligand", "about": "These values are gathered from the members' own records, and the series may have further members that aren't given here. A pair of members is compared in the methods that have both. The methods disagree on it if two put it in opposite orders, each by more than any stated margin, and it's otherwise too close to tell if one is within that margin. Signs are counted likewise. A percentage is null where the mean size is within the margin. Agreement between methods doesn't show that they're right.", "quantities": [{"quantity": "the energy to take up the last ligand, in eV", "methods_and_checks": ["A model of a step in thermal atomic layer etching. Materials and reagents are varied systematically, so this pair needn't be a known or workable etch. Each value is the energy of its equation's right side less the left, so a large positive one is a very unfavourable step. What isn't in square brackets is a gas. Each gas is the one written molecule, though some would condense or form dimers, as those of Al and Ga do strongly. Plane-wave PAW DFT, with no zero-point terms. Learned potentials proposed the structures, r²SCAN+rVV10 converged them, and any other method is a single point on those. RPBE has no dispersion term, so can put a state that dispersion binds, as it does a large adsorbed molecule, far too high. This sort of step hasn't been checked against measurements on surfaces. With two or more ligands on the atom, one search alone can miss a far lower form. "], "members": [{"member": "CH₃CN", "note": "[In with 1 CH₃CN] + CH₃CN → [In with 2 CH₃CN]. With 1 CH₃CN, 1 of the surface's own F has gone to a new site, and that state's energy includes this, on which the methods can differ much. With 2 CH₃CN, 2 of the surface's own F have gone to new sites, and that state's energy includes this, on which the methods can differ much. By a learned potential, the surface with 2 CH₃CN on its In atom is metastable by about 0.9 eV. Its own record lists a doubt.", "r²SCAN+rVV10": -0.22, "HSE06-D3(BJ)": -0.26, "rev-vdW-DF2": -0.24, "RPBE": 0.05, "ωB97M-V": -0.16}, {"member": "CO", "note": "[In with 1 CO] + CO → [In with 2 CO]. With 2 CO, 1 CO lies under the surface, and no way there was calculated. So that state's energy isn't that of binding on top. In r²SCAN+rVV10 the last CO's uptake costs energy. Only forms that hold it on this In atom were counted, so that state may be a forced one, whose energy includes the cost of opening the site, or a lower form was missed. The bonds that tie the atom to the surface fall from 6 to 5. By a learned potential, the surface with 2 CO on its In atom is metastable by about 1.1 eV.", "r²SCAN+rVV10": 0.83, "HSE06-D3(BJ)": 1.13, "rev-vdW-DF2": 0.95, "RPBE": 1.92, "ωB97M-V": 1.05}, {"member": "NMe₃", "note": "[In with 1 NMe₃] + NMe₃ → [In with 2 NMe₃]. With 1 NMe₃, 1 of the surface's own F has gone to a new site, and that state's energy includes this, on which the methods can differ much. With 2 NMe₃, the In atom has moved 4.3 Å from its site, and is already partly removed. NMe₃ is trimethylamine. By a learned potential, the surface with 2 NMe₃ on its In atom is metastable by about 1.5 eV.", "r²SCAN+rVV10": 0.2, "HSE06-D3(BJ)": 0.45, "rev-vdW-DF2": 0.34, "RPBE": 1.04, "ωB97M-V": 0.2}, {"member": "N₂H₄", "note": "[In with 1 N₂H₄] + N₂H₄ → [In with 2 N₂H₄]. With 2 N₂H₄, 1 N₂H₄ lies under the surface, and no way there was calculated. So that state's energy isn't that of binding on top. With 2 N₂H₄, the In atom has moved 2.1 Å from its site, and is already partly removed. By a learned potential, the surface with 2 N₂H₄ on its In atom is metastable by about 0.5 eV.", "r²SCAN+rVV10": -1.1, "HSE06-D3(BJ)": -1.01, "rev-vdW-DF2": -1.13, "RPBE": -0.1, "ωB97M-V": -0.97}, {"member": "PEt₃", "note": "[In with 1 PEt₃] + PEt₃ → [In with 2 PEt₃]. With 2 PEt₃, the In atom has moved 2.2 Å from its site, and is already partly removed. PEt₃ is triethylphosphine. By a learned potential, the surface with 2 PEt₃ on its In atom is metastable by about 0.7 eV. Its own record lists a doubt.", "r²SCAN+rVV10": -0.58, "HSE06-D3(BJ)": -0.73, "rev-vdW-DF2": -0.6, "RPBE": 0.25, "ωB97M-V": -0.57}, {"member": "PMe₃", "note": "One of its states wasn't found as a sound minimum, though it may have one."}, {"member": "THF", "note": "One of its states wasn't found as a sound minimum, though it may have one."}, {"member": "py", "note": "[In with 1 py] + pyridine → [In with 2 py]. With 2 py, 2 of the surface's own F have gone to new sites, and that state's energy includes this, on which the methods can differ much. py is pyridine. By a learned potential, the surface with 2 py on its In atom is metastable by about 0.7 eV.", "r²SCAN+rVV10": -0.82, "HSE06-D3(BJ)": -0.96, "rev-vdW-DF2": -0.87, "RPBE": -0.42, "ωB97M-V": -0.84}], "agreement": {"margin": 0.03, "all methods but RPBE": {"on_each_member's_sign": {"agree": 6, "disagree": 0}, "on_each_pair's_order": {"agree": 15, "disagree": 0}}, "all methods": {"on_each_member's_sign": {"agree": 4, "disagree": 2}, "on_each_pair's_order": {"agree": 13, "disagree": 2}}, "HSE06-D3(BJ) against r²SCAN+rVV10": {"on_each_member's_sign": {"agree": 6, "disagree": 0}, "on_each_pair's_order": {"agree": 15, "disagree": 0}, "mean_difference": 0.0517, "mean_absolute_difference_as_percent_of_the_mean_size": 25.9, "mean_absolute_difference_in_changes_between_members_as_percent_of_their_mean_size": 27.2}, "rev-vdW-DF2 against r²SCAN+rVV10": {"on_each_member's_sign": {"agree": 6, "disagree": 0}, "on_each_pair's_order": {"agree": 15, "disagree": 0}, "mean_difference": 0.0233, "mean_absolute_difference_as_percent_of_the_mean_size": 10.1, "mean_absolute_difference_in_changes_between_members_as_percent_of_their_mean_size": 10.7}, "ωB97M-V against r²SCAN+rVV10": {"on_each_member's_sign": {"agree": 6, "disagree": 0}, "on_each_pair's_order": {"agree": 15, "disagree": 0}, "mean_difference": 0.0667, "mean_absolute_difference_as_percent_of_the_mean_size": 11.7, "mean_absolute_difference_in_changes_between_members_as_percent_of_their_mean_size": 12.5}, "RPBE against r²SCAN+rVV10": {"on_each_member's_sign": {"agree": 4, "disagree": 2}, "on_each_pair's_order": {"agree": 13, "disagree": 2}, "mean_difference": 0.738, "mean_absolute_difference_as_percent_of_the_mean_size": 118.1, "mean_absolute_difference_in_changes_between_members_as_percent_of_their_mean_size": 45.2}}}, {"quantity": "the energy for the atom to leave with its ligands, in eV", "methods_and_checks": ["A model of a step in thermal atomic layer etching. Materials and reagents are varied systematically, so this pair needn't be a known or workable etch. Each value is the energy of its equation's right side less the left, so a large positive one is a very unfavourable step. What isn't in square brackets is a gas. Each gas is the one written molecule, though some would condense or form dimers, as those of Al and Ga do strongly. Plane-wave PAW DFT, with no zero-point terms. Learned potentials proposed the structures, r²SCAN+rVV10 converged them, and any other method is a single point on those. RPBE has no dispersion term, so can put a state that dispersion binds, as it does a large adsorbed molecule, far too high. This sort of step hasn't been checked against measurements on surfaces. With two or more ligands on the atom, one search alone can miss a far lower form. "], "members": [{"member": "CH₃CN", "note": "[In with 2 CH₃CN] → [vacancy] + InF₃(CH₃CN)₂. With 2 CH₃CN, 2 of the surface's own F have gone to new sites, and that state's energy includes this, on which the methods can differ much. By a learned potential, the surface with 2 CH₃CN on its In atom is metastable by about 0.9 eV. Its own record lists a doubt.", "r²SCAN+rVV10": 4.1, "HSE06-D3(BJ)": 3.78, "rev-vdW-DF2": 3.32, "RPBE": 1.58, "ωB97M-V": 3.88}, {"member": "CO", "note": "[In with 2 CO] → [vacancy] + InF₃(CO)₂. With 2 CO, 1 CO lies under the surface, and no way there was calculated. So that state's energy isn't that of binding on top. In r²SCAN+rVV10 the last CO's uptake costs energy. Only forms that hold it on this In atom were counted, so that state may be a forced one, whose energy includes the cost of opening the site, or a lower form was missed. The bonds that tie the atom to the surface fall from 6 to 5. By a learned potential, the surface with 2 CO on its In atom is metastable by about 1.1 eV.", "r²SCAN+rVV10": 3.33, "HSE06-D3(BJ)": 2.62, "rev-vdW-DF2": 2.32, "RPBE": -0.02, "ωB97M-V": 2.99}, {"member": "NMe₃", "note": "[In with 2 NMe₃] → [vacancy] + InF₃(NMe₃)₂. With 2 NMe₃, the In atom has moved 4.3 Å from its site, and is already partly removed. By a learned potential, the surface with 2 NMe₃ on its In atom is metastable by about 1.5 eV.", "r²SCAN+rVV10": 2.66, "HSE06-D3(BJ)": 2.2, "rev-vdW-DF2": 1.82, "RPBE": -0.2, "ωB97M-V": 2.55}, {"member": "N₂H₄", "note": "[In with 2 N₂H₄] → [vacancy] + InF₃(N₂H₄)₂. With 2 N₂H₄, 1 N₂H₄ lies under the surface, and no way there was calculated. So that state's energy isn't that of binding on top. With 2 N₂H₄, the In atom has moved 2.1 Å from its site, and is already partly removed. By a learned potential, the surface with 2 N₂H₄ on its In atom is metastable by about 0.5 eV.", "r²SCAN+rVV10": 4.92, "HSE06-D3(BJ)": 4.3, "rev-vdW-DF2": 4.07, "RPBE": 1.32, "ωB97M-V": 4.63}, {"member": "PEt₃", "note": "[In with 2 PEt₃] → [vacancy] + InF₃(PEt₃)₂. With 2 PEt₃, the In atom has moved 2.2 Å from its site, and is already partly removed. By a learned potential, the surface with 2 PEt₃ on its In atom is metastable by about 0.7 eV. Its own record lists a doubt.", "r²SCAN+rVV10": 3.98, "HSE06-D3(BJ)": 3.82, "rev-vdW-DF2": 3.22, "RPBE": 0.66, "ωB97M-V": 3.9}, {"member": "PMe₃", "note": "One of its states wasn't found as a sound minimum, though it may have one."}, {"member": "THF", "note": "One of its states wasn't found as a sound minimum, though it may have one."}, {"member": "py", "note": "[In with 2 py] → [vacancy] + InF₃(py)₂. With 2 py, 2 of the surface's own F have gone to new sites, and that state's energy includes this, on which the methods can differ much. By a learned potential, the surface with 2 py on its In atom is metastable by about 0.7 eV.", "r²SCAN+rVV10": 4.04, "HSE06-D3(BJ)": 3.81, "rev-vdW-DF2": 3.28, "RPBE": 1.39, "ωB97M-V": 3.93}], "agreement": {"margin": 0.03, "all methods but RPBE": {"on_each_member's_sign": {"agree": 6, "disagree": 0}, "on_each_pair's_order": {"agree": 12, "disagree": 2, "too_close_to_tell": 1}}, "all methods": {"on_each_member's_sign": {"agree": 4, "disagree": 1, "too_close_to_tell": 1}, "on_each_pair's_order": {"agree": 10, "disagree": 4, "too_close_to_tell": 1}}, "HSE06-D3(BJ) against r²SCAN+rVV10": {"on_each_member's_sign": {"agree": 6, "disagree": 0}, "on_each_pair's_order": {"agree": 12, "disagree": 1, "too_close_to_tell": 2}, "mean_difference": -0.417, "mean_absolute_difference_as_percent_of_the_mean_size": 10.9, "mean_absolute_difference_in_changes_between_members_as_percent_of_their_mean_size": 29.7}, "rev-vdW-DF2 against r²SCAN+rVV10": {"on_each_member's_sign": {"agree": 6, "disagree": 0}, "on_each_pair's_order": {"agree": 15, "disagree": 0}, "mean_difference": -0.833, "mean_absolute_difference_as_percent_of_the_mean_size": 21.7, "mean_absolute_difference_in_changes_between_members_as_percent_of_their_mean_size": 11.6}, "ωB97M-V against r²SCAN+rVV10": {"on_each_member's_sign": {"agree": 6, "disagree": 0}, "on_each_pair's_order": {"agree": 12, "disagree": 1, "too_close_to_tell": 2}, "mean_difference": -0.192, "mean_absolute_difference_as_percent_of_the_mean_size": 5.0, "mean_absolute_difference_in_changes_between_members_as_percent_of_their_mean_size": 14.3}, "RPBE against r²SCAN+rVV10": {"on_each_member's_sign": {"agree": 4, "disagree": 1, "too_close_to_tell": 1}, "on_each_pair's_order": {"agree": 13, "disagree": 2}, "mean_difference": -3.05, "mean_absolute_difference_as_percent_of_the_mean_size": 79.5, "mean_absolute_difference_in_changes_between_members_as_percent_of_their_mean_size": 58.2}}}, {"quantity": "the energy of the whole removal from this site, in eV", "methods_and_checks": ["A model of a step in thermal atomic layer etching. Materials and reagents are varied systematically, so this pair needn't be a known or workable etch. Each value is the energy of its equation's right side less the left, so a large positive one is a very unfavourable step. What isn't in square brackets is a gas. Each gas is the one written molecule, though some would condense or form dimers, as those of Al and Ga do strongly. Plane-wave PAW DFT, with no zero-point terms. Learned potentials proposed the structures, r²SCAN+rVV10 converged them, and any other method is a single point on those. RPBE has no dispersion term, so can put a state that dispersion binds, as it does a large adsorbed molecule, far too high. This sort of step hasn't been checked against measurements on surfaces. With two or more ligands on the atom, one search alone can miss a far lower form. "], "members": [{"member": "CH₃CN", "note": "[surface] + 2 CH₃CN → [vacancy] + InF₃(CH₃CN)₂. Its own record lists a doubt.", "r²SCAN+rVV10": 3.01, "HSE06-D3(BJ)": 2.69, "rev-vdW-DF2": 2.28, "RPBE": 1.32, "ωB97M-V": 2.89}, {"member": "CO", "note": "[surface] + 2 CO → [vacancy] + InF₃(CO)₂.", "r²SCAN+rVV10": 3.84, "HSE06-D3(BJ)": 3.5, "rev-vdW-DF2": 3.03, "RPBE": 1.96, "ωB97M-V": 3.78}, {"member": "NMe₃", "note": "[surface] + 2 NMe₃ → [vacancy] + InF₃(NMe₃)₂.", "r²SCAN+rVV10": 1.62, "HSE06-D3(BJ)": 1.49, "rev-vdW-DF2": 1.02, "RPBE": 0.59, "ωB97M-V": 1.54}, {"member": "N₂H₄", "note": "[surface] + 2 N₂H₄ → [vacancy] + InF₃(N₂H₄)₂.", "r²SCAN+rVV10": 1.9, "HSE06-D3(BJ)": 1.67, "rev-vdW-DF2": 1.23, "RPBE": 0.49, "ωB97M-V": 1.86}, {"member": "PEt₃", "note": "[surface] + 2 PEt₃ → [vacancy] + InF₃(PEt₃)₂. Its own record lists a doubt.", "r²SCAN+rVV10": 1.7, "HSE06-D3(BJ)": 1.38, "rev-vdW-DF2": 1.06, "RPBE": 0.56, "ωB97M-V": 1.74}, {"member": "PMe₃", "note": "[surface] + 2 PMe₃ → [vacancy] + InF₃(PMe₃)₂.", "r²SCAN+rVV10": 1.99, "HSE06-D3(BJ)": 1.64, "rev-vdW-DF2": 1.31, "RPBE": 0.55, "ωB97M-V": 2.03}, {"member": "THF", "note": "[surface] + 2 THF → [vacancy] + InF₃(THF)₂.", "r²SCAN+rVV10": 2.39, "HSE06-D3(BJ)": 2.25, "rev-vdW-DF2": 1.77, "RPBE": 1.26, "ωB97M-V": 2.3}, {"member": "py", "note": "[surface] + 2 pyridine → [vacancy] + InF₃(py)₂.", "r²SCAN+rVV10": 1.98, "HSE06-D3(BJ)": 1.72, "rev-vdW-DF2": 1.29, "RPBE": 0.64, "ωB97M-V": 1.89}], "agreement": {"margin": 0.03, "all methods but RPBE": {"on_each_member's_sign": {"agree": 8, "disagree": 0}, "on_each_pair's_order": {"agree": 24, "disagree": 2, "too_close_to_tell": 2}}, "all methods": {"on_each_member's_sign": {"agree": 8, "disagree": 0}, "on_each_pair's_order": {"agree": 20, "disagree": 5, "too_close_to_tell": 3}}, "HSE06-D3(BJ) against r²SCAN+rVV10": {"on_each_member's_sign": {"agree": 8, "disagree": 0}, "on_each_pair's_order": {"agree": 25, "disagree": 1, "too_close_to_tell": 2}, "mean_difference": -0.261, "mean_absolute_difference_as_percent_of_the_mean_size": 11.3, "mean_absolute_difference_in_changes_between_members_as_percent_of_their_mean_size": 12.2}, "rev-vdW-DF2 against r²SCAN+rVV10": {"on_each_member's_sign": {"agree": 8, "disagree": 0}, "on_each_pair's_order": {"agree": 27, "disagree": 0, "too_close_to_tell": 1}, "mean_difference": -0.68, "mean_absolute_difference_as_percent_of_the_mean_size": 29.5, "mean_absolute_difference_in_changes_between_members_as_percent_of_their_mean_size": 9.2}, "ωB97M-V against r²SCAN+rVV10": {"on_each_member's_sign": {"agree": 8, "disagree": 0}, "on_each_pair's_order": {"agree": 26, "disagree": 0, "too_close_to_tell": 2}, "mean_difference": -0.05, "mean_absolute_difference_as_percent_of_the_mean_size": 3.0, "mean_absolute_difference_in_changes_between_members_as_percent_of_their_mean_size": 8.2}, "RPBE against r²SCAN+rVV10": {"on_each_member's_sign": {"agree": 8, "disagree": 0}, "on_each_pair's_order": {"agree": 22, "disagree": 3, "too_close_to_tell": 3}, "mean_difference": -1.38, "mean_absolute_difference_as_percent_of_the_mean_size": 60.0, "mean_absolute_difference_in_changes_between_members_as_percent_of_their_mean_size": 41.2}}}, {"quantity": "the energy of the whole removal from the bulk crystal, in eV", "methods_and_checks": ["A model of a step in thermal atomic layer etching. Materials and reagents are varied systematically, so this pair needn't be a known or workable etch. Each value is the energy of its equation's right side less the left, so a large positive one is a very unfavourable step. What isn't in square brackets is a gas. Each gas is the one written molecule, though some would condense or form dimers, as those of Al and Ga do strongly. Plane-wave PAW DFT, with no zero-point terms. Learned potentials proposed the structures, r²SCAN+rVV10 converged them, and any other method is a single point on those. RPBE has no dispersion term, so can put a state that dispersion binds, as it does a large adsorbed molecule, far too high. This sort of step hasn't been checked against measurements on surfaces. With two or more ligands on the atom, one search alone can miss a far lower form. "], "members": [{"member": "CH₃CN", "note": "[In's share of the crystal] + 2 CH₃CN → InF₃(CH₃CN)₂. Its own record lists a doubt.", "r²SCAN+rVV10": 1.82, "HSE06-D3(BJ)": 1.61, "rev-vdW-DF2": 1.37, "RPBE": 0.78, "ωB97M-V": 1.73}, {"member": "CO", "note": "[In's share of the crystal] + 2 CO → InF₃(CO)₂.", "r²SCAN+rVV10": 2.65, "HSE06-D3(BJ)": 2.42, "rev-vdW-DF2": 2.12, "RPBE": 1.42, "ωB97M-V": 2.62}, {"member": "NMe₃", "note": "[In's share of the crystal] + 2 NMe₃ → InF₃(NMe₃)₂.", "r²SCAN+rVV10": 0.43, "HSE06-D3(BJ)": 0.41, "rev-vdW-DF2": 0.11, "RPBE": 0.05, "ωB97M-V": 0.38}, {"member": "N₂H₄", "note": "[In's share of the crystal] + 2 N₂H₄ → InF₃(N₂H₄)₂.", "r²SCAN+rVV10": 0.72, "HSE06-D3(BJ)": 0.59, "rev-vdW-DF2": 0.32, "RPBE": -0.06, "ωB97M-V": 0.69}, {"member": "PEt₃", "note": "[In's share of the crystal] + 2 PEt₃ → InF₃(PEt₃)₂. Its own record lists a doubt.", "r²SCAN+rVV10": 0.51, "HSE06-D3(BJ)": 0.3, "rev-vdW-DF2": 0.15, "RPBE": 0.02, "ωB97M-V": 0.57}, {"member": "PMe₃", "note": "[In's share of the crystal] + 2 PMe₃ → InF₃(PMe₃)₂.", "r²SCAN+rVV10": 0.81, "HSE06-D3(BJ)": 0.56, "rev-vdW-DF2": 0.4, "RPBE": 0.01, "ωB97M-V": 0.86}, {"member": "THF", "note": "[In's share of the crystal] + 2 THF → InF₃(THF)₂.", "r²SCAN+rVV10": 1.2, "HSE06-D3(BJ)": 1.17, "rev-vdW-DF2": 0.86, "RPBE": 0.71, "ωB97M-V": 1.13}, {"member": "py", "note": "[In's share of the crystal] + 2 pyridine → InF₃(py)₂.", "r²SCAN+rVV10": 0.79, "HSE06-D3(BJ)": 0.64, "rev-vdW-DF2": 0.38, "RPBE": 0.09, "ωB97M-V": 0.72}], "agreement": {"margin": 0.03, "all methods but RPBE": {"on_each_member's_sign": {"agree": 8, "disagree": 0}, "on_each_pair's_order": {"agree": 24, "disagree": 2, "too_close_to_tell": 2}}, "all methods": {"on_each_member's_sign": {"agree": 5, "disagree": 1, "too_close_to_tell": 2}, "on_each_pair's_order": {"agree": 20, "disagree": 5, "too_close_to_tell": 3}}, "HSE06-D3(BJ) against r²SCAN+rVV10": {"on_each_member's_sign": {"agree": 8, "disagree": 0}, "on_each_pair's_order": {"agree": 25, "disagree": 1, "too_close_to_tell": 2}, "mean_difference": -0.154, "mean_absolute_difference_as_percent_of_the_mean_size": 13.8, "mean_absolute_difference_in_changes_between_members_as_percent_of_their_mean_size": 12.4}, "rev-vdW-DF2 against r²SCAN+rVV10": {"on_each_member's_sign": {"agree": 8, "disagree": 0}, "on_each_pair's_order": {"agree": 27, "disagree": 0, "too_close_to_tell": 1}, "mean_difference": -0.402, "mean_absolute_difference_as_percent_of_the_mean_size": 36.1, "mean_absolute_difference_in_changes_between_members_as_percent_of_their_mean_size": 9.3}, "ωB97M-V against r²SCAN+rVV10": {"on_each_member's_sign": {"agree": 8, "disagree": 0}, "on_each_pair's_order": {"agree": 26, "disagree": 0, "too_close_to_tell": 2}, "mean_difference": -0.0288, "mean_absolute_difference_as_percent_of_the_mean_size": 5.0, "mean_absolute_difference_in_changes_between_members_as_percent_of_their_mean_size": 7.6}, "RPBE against r²SCAN+rVV10": {"on_each_member's_sign": {"agree": 5, "disagree": 1, "too_close_to_tell": 2}, "on_each_pair's_order": {"agree": 22, "disagree": 3, "too_close_to_tell": 3}, "mean_difference": -0.739, "mean_absolute_difference_as_percent_of_the_mean_size": 66.2, "mean_absolute_difference_in_changes_between_members_as_percent_of_their_mean_size": 41.2}}}]}